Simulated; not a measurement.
{"material": "P6₃/mmc Zr(0001) on I-42d CuInSe₂(101)", "family": "metals on semiconductors and insulators", "design": {"substrate": "CuInSe2", "film": "Zr", "fit": 1}, "method": "One abrupt interface between two stoichiometric slabs in vacuum, at 0 K, with the film strained to the substrate. Indices are on the axes of each space group's standard setting. Each crystal was relaxed beforehand in r²SCAN+rVV10 in VASP. The learned potential PET-MAD ranked its faces and endings, and with D3 chose the arrangement, and but for magnetic metals and some other magnets set the film's thinning and inner displacements and each slab's far face, which DFT holds as they are. r²SCAN+rVV10 in our DFT code (PAW, 480 eV, dipole correction) relaxed up to 6 Å on each side of the interface, and the same atoms of each slab alone, for up to three pairs of endings. The values are those of the pair with the highest work of separation less the cost of its two cuts, which is the potential's less what the bare slabs gain in DFT. Band edges are those of the unstrained bulk crystals in HSE06, plus any spin–orbit shift from r²SCAN in VASP, lined up by the atoms' potentials in each slab's middle, and followed to the interface along any field there.", "check_against_measurements": {"summary": "The barriers were compared with published measurements on 249 pairs, whatever face was measured and with a pair's two barriers related by its measured gap, and were 0.45 eV off for electrons and 0.53 for holes (root mean square), with the largest misses on wide gaps. Their differences between two substrates under one metal beat predicting none, though for electrons only narrowly without the gaps of over 5 eV, but those between two metals on one substrate didn't: they were 0.44 eV off against 0.38, though 70% of those measured at 0.2 eV or more had the right sign. The works were compared with those of 62 pairs, mostly from liquid drops on ceramics or glass and then raised by 28% (the median by which the solid metals' calculated surface energies exceed their liquids' measured surface tensions), and were 0.76 J/m² too high on average, most of all on nitrides, SiC and diamond, and their differences were worse than predicting none (1.04 against 0.54 J/m²). The dipole is unchecked. Where two metals' barriers were calculated to differ by 0.65 eV or more, the measured difference was typically a third of that, so a ranking of metals is the calculation's, and may not hold in real contacts. The 25 electron barriers that were calculated at 0.6 eV or less, with 1.5 eV or more for holes, were 0.5 eV too low on average. About a fifth of the library was added after this comparison: most of its magnets, ordered alloys and semimetals, every crystal of over 24 atoms, and those with Pr, Nd or a noble gas. Eleven electron barriers with those metals, seven of them Cr's, were then 0.77 eV off, or 0.43 without Cr on BN, which was 2.2 eV too low. Three more were stopped unfinished.", "properties": {"electron barrier": {"bar": "missed, with an error in a change of substrate of 0.63 eV, against a bar of 0.40 and 1.31 for predicting no change", "least_change_taken_as_resolved": "0.65 eV"}, "hole barrier": {"bar": "missed, with an error in a change of substrate of 0.80 eV, against a bar of 0.40 and 1.71 for predicting no change", "least_change_taken_as_resolved": "0.8 eV"}}, "failed": {"a barrier's change between two metals on one substrate": "an error of 0.44 eV, against a bar of 0.40 and 0.38 for predicting no change", "work of separation": "an error in a change of 1.04 J/m², against a bar of 0.45 and 0.54 for predicting no change"}}, "known_limit": "Against measurements of liquid metals on crystals with a gap, this method's works of separation did worse than predicting no change. They are those of ideal, clean faces, and can be many times the measured ones, above all on diamond, SiC and nitrides. Our DFT code often warns that a k-mesh, which is shifted off Γ, lacks the crystal's symmetry. For 107 bulk crystals with that warning, the HSE06 gaps were within 0.1 eV of VASP's. Its effect on the slabs is untested.", "warnings": ["Nothing tests how far the two crystals would react in time, or whether this interface could be grown. Other faces, endings or oxygen contents can give very different values."], "caution": "Some of these results are doubtful; see the notes after them.", "substrate": {"formula": "CuInSe2", "space_group": "I-42d", "lattice_lengths_A": [5.786, 5.786, 11.613], "face": "(101)", "cells_in_the_ending": 1, "outer_planes_before_relaxing": "Cu, Se at 0.6 Å, Cu at 1.3 Å, Se at 1.8 Å", "on_the_relaxed_bare_face": "each element's outermost atom lies at a depth of 0.0 Å for Se, 0.7 Å for Cu and 2.2 Å for In", "hse06_gap_eV": 0.74, "r2scan_rvv10_gap_without_spin_orbit_coupling_eV": 0.03, "spin_orbit_coupling_included": true, "bare_ionisation_energy_eV": 5.58, "bare_electron_affinity_eV": 4.84}, "film": {"formula": "Zr", "space_group": "P6_3/mmc", "lattice_lengths_A": [3.236, 3.236, 5.14], "face": "(0001)", "cells_in_the_ending": 1, "outer_planes_before_relaxing": "Zr, Zr at 2.6 Å", "note": "The lattice lengths are the unstrained crystal's, and the bare levels the strained film's.", "bare_work_function_eV": 4.35}, "fit": "8 cells of Zr(0001) on 2 of CuInSe₂(101), with [1-100] along [010], in 75.1 Å² and 120 atoms; the film is strained by +3.2% and +0.2% in the plane and −1.1% along its normal", "values": {"electron_barrier_eV": 0.27, "hole_barrier_eV": 0.48, "work_of_separation_J_per_m2": 2.79, "shortest_distance_across_A": 2.61, "interface_dipole_eV": -0.76}, "standard_errors": {"work_of_separation_J_per_m2": 0.03, "electron_barrier_eV": 0.2, "hole_barrier_eV": 0.2, "interface_dipole_eV": 0.2, "shortest_distance_across_A": 0.01}, "definitions": {"electron_barrier_eV": "The substrate's conduction edge less the Fermi level.", "hole_barrier_eV": "The Fermi level less the substrate's valence edge.", "work_of_separation_J_per_m2": "The energy to part the interface into two relaxed slabs, with the film still strained.", "shortest_distance_across_A": "The shortest distance between an atom of the substrate and one of the film.", "interface_dipole_eV": "How far joining raises the film's levels against the substrate's, from where a common vacuum level puts them.", "standard_errors": "Rough allowances for tied endings, a field in a slab, charge in r²SCAN's bands or a semimetal's gap on the k-mesh. They aren't statistical, and leave out the method's own error."}, "search": ["the learned potential PET-MAD, with D3's dispersion, relaxed 32 placings of 2 pairs of endings, and has a work of separation of 2.91 J/m² for this one", "CuInSe₂ ends, before relaxing and in one cell of its face, in Cu, Se at 0.6 Å, Cu at 1.3 Å, Se at 1.8 Å", "Zr ends, before relaxing and in one cell of its face, in Zr, Zr at 2.6 Å"], "other_endings": ["in the same DFT with CuInSe₂ ending in Se, In at 0.8 Å, Se at 1.5 Å, In at 2.1 Å, which ranks 0.06 J/m² behind: electron barrier 0.24 eV, hole barrier 0.50 eV, dipole −0.80 eV and work of separation 2.73 J/m², with a bare ionisation energy of 5.65 eV for CuInSe₂ and Zr–Se nearest across (its joined cell's furthest atom, of Se, moved 1.88 Å; less sure, for charge in r²SCAN's own bands, a rearranged joined cell and the start of a reaction or of mixing)", "another pair of endings ties with the first, in this ranking or in the potential's alone, so its values could have come first"], "bonding": "shortest distance across 2.61 Å (Zr–Se, the film's atom first); contacts within 1.17 times their covalent radii and 0.7 Å of both atoms' shortest: Zr–Se 18.6 per nm² at 2.61–3.32 Å, Zr–Cu 16.0 per nm² at 2.69–3.12 Å", "structure": {"cell_A": [[5.786, 0.0, 0.0], [0.0, 12.975, 0.0], [0.0, 0.0, 50.4]], "symbols": "Se In Se In Se Cu Se Cu Se In Se In Se Cu Se Cu Se In Se In Se Cu Se Cu Se In Se In Se Cu Se Cu Se In Se In Se Cu Se Cu Se In Se In Se Cu Se Cu Se In Se In Se Cu Se Cu Se In Se In Se Cu Se Cu Se In Se In Se Cu Se Cu Se In Se In Se Cu Se Cu Zr Zr Zr Zr Zr Zr Zr Zr Zr Zr Zr Zr Zr Zr Zr Zr Zr Zr Zr Zr Zr Zr Zr Zr Zr Zr Zr Zr Zr Zr Zr Zr Zr Zr Zr Zr Zr Zr Zr Zr", "substrate_atoms": 80, "positions_from_the_learned_potential_A": [[1.39, 5.8, 7.0], [3.33, 1.17, 8.38], [4.6, 3.36, 8.17], [2.92, 5.16, 8.94], [1.32, 0.78, 9.91], [5.64, 2.71, 10.23], [1.29, 4.57, 10.94], [2.91, 0.03, 11.57], [4.33, 1.92, 12.1], [2.89, 3.94, 12.89], [4.51, 5.89, 13.54], [0.0, 1.35, 14.19], [1.45, 3.37, 14.99], [0.0, 5.23, 15.48], [4.16, 0.69, 16.13], [2.89, 2.64, 16.78], [4.34, 4.5, 17.27], [0.0, 0.04, 18.07], [1.62, 1.98, 18.72], [0.0, 3.93, 19.36], [1.45, 5.95, 20.17], [2.89, 1.33, 20.66], [4.16, 3.27, 21.31], [2.89, 5.22, 21.95], [1.45, 0.59, 22.45], [0.0, 2.62, 23.25], [1.62, 4.56, 23.9], [2.89, 0.02, 24.54], [4.34, 2.04, 25.35], [2.89, 3.91, 25.84], [4.16, 5.85, 26.49], [5.77, 1.25, 27.18], [1.48, 3.1, 27.56], [5.62, 4.96, 28.48], [4.39, 0.51, 29.09], [3.54, 3.15, 29.26], [4.34, 6.14, 31.6], [5.09, 1.88, 31.23], [1.55, 3.3, 31.22], [1.06, 5.64, 31.25], [4.28, 12.29, 7.0], [0.44, 7.66, 8.38], [1.71, 9.85, 8.17], [0.02, 11.64, 8.94], [4.21, 7.27, 9.91], [2.75, 9.2, 10.23], [4.19, 11.05, 10.94], [0.02, 6.52, 11.57], [1.43, 8.41, 12.1], [0.0, 10.43, 12.89], [1.62, 12.38, 13.54], [2.89, 7.83, 14.19], [4.34, 9.85, 14.99], [2.89, 11.72, 15.48], [1.27, 7.18, 16.13], [5.79, 9.12, 16.78], [1.45, 10.99, 17.27], [2.89, 6.52, 18.07], [4.51, 8.47, 18.72], [2.89, 10.41, 19.36], [4.34, 12.44, 20.17], [0.0, 7.81, 20.66], [1.27, 9.76, 21.31], [5.79, 11.7, 21.95], [4.34, 7.08, 22.45], [2.89, 9.1, 23.25], [4.51, 11.05, 23.9], [0.0, 6.51, 24.54], [1.45, 8.53, 25.35], [0.0, 10.39, 25.84], [1.27, 12.34, 26.49], [2.89, 7.77, 27.2], [4.36, 9.63, 27.63], [2.63, 11.43, 28.58], [1.46, 6.96, 29.11], [0.46, 9.79, 29.49], [1.33, 12.46, 31.69], [1.07, 8.03, 31.29], [3.87, 10.09, 31.38], [4.53, 12.52, 31.4], [0.06, 3.57, 43.4], [4.83, 1.95, 40.99], [0.07, 3.57, 38.41], [4.6, 2.1, 35.86], [5.56, 3.64, 33.25], [0.06, 6.81, 43.4], [4.83, 5.19, 40.99], [0.07, 6.81, 38.41], [4.79, 5.19, 35.92], [0.14, 6.86, 33.62], [2.95, 5.19, 43.4], [1.94, 3.57, 40.99], [2.97, 5.19, 38.41], [1.72, 3.4, 35.74], [2.79, 4.97, 33.38], [0.06, 10.05, 43.4], [4.83, 8.43, 40.99], [0.07, 10.05, 38.41], [4.77, 8.57, 35.78], [0.2, 10.1, 33.06], [2.95, 8.43, 43.4], [1.94, 6.81, 40.99], [2.97, 8.43, 38.41], [2.06, 6.78, 35.9], [3.01, 8.27, 33.19], [0.06, 0.32, 43.4], [4.83, 11.68, 40.99], [0.07, 0.32, 38.41], [4.95, 11.59, 35.92], [5.75, 0.47, 33.7], [2.95, 11.68, 43.4], [1.94, 10.05, 40.99], [2.97, 11.68, 38.41], [1.88, 9.89, 35.77], [3.06, 11.58, 33.55], [2.95, 1.95, 43.4], [1.94, 0.32, 40.99], [2.97, 1.94, 38.41], [2.05, 0.3, 35.92], [2.89, 1.75, 33.01]], "relaxed_positions_A": [[1.39, 5.8, 7.0], [3.33, 1.17, 8.38], [4.6, 3.36, 8.17], [2.92, 5.16, 8.94], [1.32, 0.78, 9.91], [5.64, 2.71, 10.23], [1.29, 4.57, 10.94], [2.91, 0.03, 11.57], [4.33, 1.92, 12.1], [2.89, 3.94, 12.89], [4.51, 5.89, 13.54], [0.0, 1.35, 14.19], [1.45, 3.37, 14.99], [0.0, 5.23, 15.48], [4.16, 0.69, 16.13], [2.89, 2.64, 16.78], [4.34, 4.5, 17.27], [0.0, 0.04, 18.07], [1.62, 1.98, 18.72], [0.0, 3.93, 19.36], [1.45, 5.95, 20.17], [2.89, 1.33, 20.66], [4.16, 3.27, 21.31], [2.89, 5.22, 21.95], [1.45, 0.59, 22.45], [0.0, 2.62, 23.25], [1.62, 4.56, 23.9], [2.89, 0.02, 24.54], [4.34, 2.04, 25.35], [2.89, 3.91, 25.84], [4.16, 5.85, 26.49], [5.79, 1.27, 27.15], [1.45, 3.13, 27.55], [5.6, 4.98, 28.51], [4.4, 0.54, 29.06], [3.51, 3.13, 29.22], [4.33, 6.15, 31.56], [5.09, 1.85, 31.22], [1.52, 3.23, 31.22], [1.07, 5.57, 31.22], [4.28, 12.29, 7.0], [0.44, 7.66, 8.38], [1.71, 9.85, 8.17], [0.02, 11.64, 8.94], [4.21, 7.27, 9.91], [2.75, 9.2, 10.23], [4.19, 11.05, 10.94], [0.02, 6.52, 11.57], [1.43, 8.41, 12.1], [0.0, 10.43, 12.89], [1.62, 12.38, 13.54], [2.89, 7.83, 14.19], [4.34, 9.85, 14.99], [2.89, 11.72, 15.48], [1.27, 7.18, 16.13], [5.79, 9.12, 16.78], [1.45, 10.99, 17.27], [2.89, 6.52, 18.07], [4.51, 8.47, 18.72], [2.89, 10.41, 19.36], [4.34, 12.44, 20.17], [0.0, 7.81, 20.66], [1.27, 9.76, 21.31], [5.79, 11.7, 21.95], [4.34, 7.08, 22.45], [2.89, 9.1, 23.25], [4.51, 11.05, 23.9], [0.0, 6.51, 24.54], [1.45, 8.53, 25.35], [0.0, 10.39, 25.84], [1.27, 12.34, 26.49], [2.9, 7.78, 27.2], [4.4, 9.62, 27.66], [2.67, 11.41, 28.54], [1.48, 6.96, 29.1], [0.52, 9.76, 29.54], [1.4, 12.46, 31.65], [1.18, 7.97, 31.31], [3.97, 10.12, 31.42], [4.04, 12.68, 31.35], [0.04, 3.55, 43.41], [4.81, 1.92, 41.0], [0.06, 3.55, 38.42], [4.65, 2.04, 35.88], [5.59, 3.63, 33.32], [0.04, 6.79, 43.41], [4.81, 5.17, 41.0], [0.06, 6.79, 38.42], [4.8, 5.17, 35.92], [0.13, 6.82, 33.59], [2.93, 5.17, 43.41], [1.92, 3.55, 41.0], [2.95, 5.17, 38.42], [1.77, 3.45, 35.76], [2.8, 5.02, 33.38], [0.04, 10.03, 43.41], [4.81, 8.41, 41.0], [0.06, 10.03, 38.42], [4.78, 8.55, 35.82], [0.22, 10.03, 33.19], [2.93, 8.41, 43.41], [1.92, 6.79, 41.0], [2.95, 8.41, 38.42], [2.06, 6.78, 35.9], [3.03, 8.31, 33.26], [0.04, 0.3, 43.41], [4.81, 11.66, 41.0], [0.06, 0.3, 38.42], [4.96, 11.58, 35.92], [5.74, 0.43, 33.61], [2.93, 11.66, 43.41], [1.92, 10.03, 41.0], [2.95, 11.66, 38.42], [1.88, 9.89, 35.83], [3.06, 11.58, 33.6], [2.93, 1.93, 43.41], [1.92, 0.3, 41.0], [2.95, 1.92, 38.42], [2.02, 0.34, 35.93], [2.9, 1.78, 33.16]], "largest_force_eV_per_A": 0.05}, "notes_on_the_results": {"warnings": ["r²SCAN all but closes CuInSe₂'s gap, so its edges are less sure.", "The Fermi level has reached r²SCAN's own valence band, whose carriers hold it back, so the barriers are less sure. The edges are read just behind the relaxed atoms.", "The joined cell has rearranged, moving an atom of Cu in CuInSe₂ by 2.7 Å, and another search could end elsewhere.", "The crystals have begun to react or mix, and the values include that. These atoms have lost at least half of their shortest bonds to their own crystal, and are bonded to the other: 2 Se of CuInSe₂ (from In to Zr) and 1 Cu of CuInSe₂ (from Se to Zr).", "Alone, the slab of CuInSe₂ has rearranged, moving an atom of Cu by 1.2 Å. Its bare levels are that slab's, and the work is measured against it."]}, "run_times": ["structure search with the learned potential PET-MAD and D3 (120 atoms): 253 s on 16 vCPUs (AMD EPYC).", "r²SCAN+rVV10 potentials and edges of a bulk crystal in our DFT code (8 atoms): 10 s on 16 vCPUs (AMD EPYC).", "HSE06 band edges of a bulk crystal in our DFT code (8 atoms): 13 s on 16 vCPUs (AMD EPYC).", "r²SCAN+rVV10 relaxation of a slab in our DFT code, 4 runs (80 to 120 atoms): 95 to 1,055 s each on 16 vCPUs (AMD EPYC).", "r²SCAN+rVV10 single point of a slab in our DFT code, 2 runs (120 atoms): 256 to 365 s each on 60 vCPUs (Intel Xeon).", "r²SCAN+rVV10 single point of a slab in our DFT code, 2 runs (80 atoms): 219 to 220 s each on 16 vCPUs (AMD EPYC).", "r²SCAN+rVV10 relaxation of a slab in our DFT code (40 atoms): 155 s on 16 vCPUs (Intel Xeon).", "r²SCAN+rVV10 single point of a slab in our DFT code (40 atoms): 111 s on 16 vCPUs (AMD EPYC)."]}